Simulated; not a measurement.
{"formula": "AlAsBr6", "space_group": "C2/m", "property": "effective masses", "method": {"name": "r²SCAN+rVV10 without spin–orbit coupling or phonons, as the bare bands' conductivity masses, averaged over each edge's carriers at 300 K", "program": "The DFT code and BoltzTraP2 26.3.1"}, "notes": ["A carrier's mass is the harmonic mean over directions.", "The distance to the next band is the least at one k-point, among the states within 0.1 eV of the edge.", "Coordinates of k are in the reciprocal axes of the conventional cell.", "The remaining notes are on the crystal's structure and ground state.", "In a crystal of molecules, the gap in r²SCAN+rVV10 was typically 35 to 45% narrower than by G₀W₀ in our tests."], "caution": "Some of these results are doubtful; see the notes after them.", "values": {"electron_mass_mₑ": 1.8, "electron_masses_by_direction_mₑ": {"at 20° from [101]": 0.95, "along b": 2.2, "at 22° from [10−1]": 6.1}, "electron_density_of_states_mass_mₑ": 2.0, "effective_density_of_conduction_states_at_300_K_per_cm3": 6.9e+19, "conduction_bottom_at": "zone-boundary point k = (1, 0, −0.5)", "distance_to_the_next_conduction_band_eV": 0.34, "hole_mass_mₑ": 3.4, "hole_masses_by_direction_mₑ": {"at 4° from a": 2.0, "along b": 3.3, "at 4° from the normal to the ab plane": 13}, "hole_density_of_states_mass_mₑ": 4.6, "effective_density_of_valence_states_at_300_K_per_cm3": 2.5e+20, "valence_top_at": "zone-boundary point k = (1, 0, −0.5)", "distance_to_the_next_valence_band_eV": 0.0}, "structure": {"cell": {"a": 14.166, "b": 11.915, "c": 6.631, "beta": 113.87}, "sites": [["Al", "4i", 0.2015, 0, 0.3564], ["As", "4g", 0, 0.2048, 0], ["Br", "4i", 0.1506, 0, 0.9771], ["Br", "4i", 0.3738, 0, 0.5458], ["Br", "8j", 0.1097, 0.3295, 0.9317], ["Br", "8j", 0.1262, 0.1594, 0.4421]], "relaxed_in": "r²SCAN+rVV10", "starting_structure": "a guess, made by putting other elements into another crystal's structure, and relaxing or resizing it with learned potentials"}, "ground_state": {"method": "r²SCAN+rVV10", "program": "dft", "energy_above_hull_meV_per_atom": 3, "magnetic_order": "none"}, "notes_on_the_results": {"notes": ["The remaining notes are on the crystal's structure and ground state.", "Learned potentials relaxed some other structures of this formula and put them higher, and DFT didn't calculate them, so one may still be lower."], "on_the_method": {"known_error": "We have no test on crystals of molecules or on bands as narrow as its holes', whose masses depend strongly on the functional, and whose real carriers often hop as small polarons."}}, "run_times": {"this_property": ["r²SCAN+rVV10 single point with band energies, 5 runs (16 atoms, 24 k-points): from 9 s (bands at 39 k-points) to 58 s (bands at 320 k-points) on 16 vCPUs (Intel Xeon), summing to 2.3 min.", "BoltzTraP2, band interpolation and Boltzmann transport (16 atoms, 9 bands, 461 irreducible k-points): 6 s on 4 vCPUs (Intel Xeon).", "Together these used 37 vCPU-minutes."]}}